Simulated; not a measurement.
{"formula": "Ti6BP2", "space_group": "P-62m", "property": "Bader charges", "method": {"name": "r²SCAN, with Bader's analysis of the density", "program": "our DFT code", "known_error": "In our tests on over 100 crystals, our DFT code's and VASP's mean charges of an element differed by 0.01 e in the median, and by about 0.3 e at most, in perchlorates, where our DFT code's match a calculation with all the electrons."}, "notes": ["A Bader charge is not an oxidation state: in a salt it's usually smaller, and in an alloy it also counts how the atoms share the space.", "Our own script averages the atoms' charges, and gives any maximum of the density on a bond between two like atoms of a non-metal or metalloid to those atoms.", "Electrons between the atoms, as in an electride, count as an atom's unless the density has a maximum there."], "structure": {"cell": {"a": 6.564, "c": 3.369}, "sites": [["Ti", "3f", 0.405, 0, 0], ["Ti", "3g", 0.7592, 0, 0.5], ["B", "1a", 0, 0, 0], ["P", "2d", "1/3", "2/3", 0.5]], "relaxed_in": "r²SCAN", "starting_structure": "a guess, made by putting other elements into another crystal's structure, and relaxing or resizing it with learned potentials"}, "values": {"mean_charges_e": {"Ti": 1.06, "B": -2.2, "P": -2.07}, "mean_basin_volumes_Å3": {"Ti": 11.2, "B": 15.6, "P": 21.3}}, "ground_state": {"method": "r²SCAN", "program": "our DFT code", "energy_above_hull_meV_per_atom": 0, "magnetic_order": "none"}, "run_times": {"this_property": ["Our DFT code, r²SCAN single point with Bader charges (9 atoms, 960 k-points): 42 s on 4 vCPUs (AMD EPYC)."]}}